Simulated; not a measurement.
{"formula": "Nb4SiSe8", "space_group": "R3m", "property": "orbital make-up of the electronic states", "method": {"name": "r²SCAN, with Löwdin's projections of the states", "program": "our DFT code", "known_error": "In our tests on 61 crystals, our DFT code and VASP agreed within 0.05 eV on a centre and 1 point on a share nine times in ten, but another choice of orbitals often changes a share by 10 to 60% of itself, and typically moves a centre by 0.1 eV, or by 0.3 for an early metal's d and 0.7 for a metal's p."}, "notes": ["Our DFT code projects the states on free atoms' orbitals, made orthogonal by Löwdin's method, and our own script averages over energy, so counts and shares are approximate.", "A shell's centre is the mean energy of the middle 80% of its filled states, over all its element's atoms, and its marks are the means around their 10% and 90% points. Its count includes its share of the bonds, so a formally empty shell has one too.", "Energies are from the valence-band top, and states are counted down to −17 eV. A shell may have gaps between its marks, so its centre is a mean and needn't be a level. Weight in a distant band can pull a mark far out, and the centre too.", "The shares of the highest filled and the lowest empty state are means over any states that are degenerate with them. Those within 0.3 eV can differ, since a flatter band nearby can outweigh that state.", "The rest of the states lies in shells that aren't named, such as most elements' outer s, or in no orbital, as between the atoms. Most metals' empty p shells aren't projected on, so their neighbours' counts and shares take in part of that weight.", "These states are calculated without spin–orbit coupling, which would split Se 4p.", "The remaining notes are on the crystal's structure and ground state.", "r²SCAN can choose the wrong magnetic order, or give one to a crystal that really has none."], "caution": "The crystal's structure or ground state is in some doubt; see the notes after the results.", "values": {"filled_shells": {"Nb 4d": {"electrons_per_atom": 4.1, "centre_eV": -2.51, "lower_mark_eV": null, "upper_mark_eV": -0.3}, "Si 3p": {"electrons_per_atom": 2.2, "centre_eV": null, "lower_mark_eV": null, "upper_mark_eV": -3.0}, "Se 4p": {"electrons_per_atom": 4.4, "centre_eV": -3.49, "lower_mark_eV": -5.6, "upper_mark_eV": -1.8}}, "shares_within_0.3_eV_of_the_valence_band_top_percent": {"Nb 4d": 81, "Se 4p": 14, "Si 3p": 1, "the rest": 4}, "shares_within_0.3_eV_of_the_conduction_band_bottom_percent": {"Nb 4d": 72, "Se 4p": 13, "Si 3p": 5, "the rest": 9}, "shares_of_the_highest_filled_state_percent": {"Nb 4d": 83, "Se 4p": 14, "the rest": 3}, "shares_of_the_lowest_empty_state_percent": {"Nb 4d": 69, "Se 4p": 11, "Si 3p": 8, "the rest": 11}}, "structure": {"cell": {"a": 7.468, "c": 17.825}, "sites": [["Nb", "3a", 0, 0, 0], ["Nb", "9b", 0.1397, 0.8603, 0.8764], ["Si", "3a", 0, 0, 0.4119], ["Se", "3a", 0, 0, 0.2792], ["Se", "3a", 0, 0, 0.776], ["Se", "9b", 0.1496, 0.8504, 0.6163], ["Se", "9b", 0.1591, 0.8409, 0.116]], "relaxed_in": "r²SCAN", "starting_structure": "a guess, made by putting other elements into a structure that a learned potential had relaxed, and scaling its cell"}, "ground_state": {"method": "r²SCAN", "program": "our DFT code", "energy_above_hull_meV_per_atom": 62, "magnetic_order": "antiferromagnetic"}, "notes_on_the_results": {"notes": ["Part of Si 3p lies far down, among the s bands, which pull its lower mark down to −13.9 eV, and can pull its centre too, which comes out at −6.72 eV, so neither is given as a value.", "Part of Nb 4d lies far down, among the s bands, which pull its lower mark down to −7.4 eV, so that isn't given as a value.", "The remaining notes are on the crystal's structure and ground state.", "The crystal's relaxation began in space group F-43m with 13 atoms in the primitive cell, and didn't keep that symmetry.", "Without a U, the gap in r²SCAN of a compound with moments on an open d shell can be several times too narrow."]}, "run_times": {"this_property": ["Our DFT code, r²SCAN single point with density of states (26 atoms, 5×5×5 k-mesh, 9×9×9 k-mesh for the density of states, spin-polarised): 3.9 min on 16 vCPUs (AMD EPYC)."]}}